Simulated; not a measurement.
{"subject": "Diffusion of S in place of Si, with one Si vacancy, along the (113) twin boundary of TiSi2 (C54)", "series": ["Vacancies, alone or with a guest, diffusing along the (113) twin boundary of TiSi2 (C54), in which the moving element changes", "Diffusion of S in place of Si, with one Si vacancy, along grain boundaries of TiSi2 (C54), in which the boundary changes"], "method": "Plane-wave PAW r²SCAN in our DFT code, at a cutoff of 360 eV, with no spin–orbit coupling, zero-point energy, tunnelling or entropy. The periodic cell has 144 sites and one defect, 8.3 Å from its images. Its size is fixed, as are the atoms at its second boundary, 14.3 Å away. The perfect crystal's cell has 96 sites, and meshes that are about as dense. A learned potential proposed the defect's forms and the hops between them, some of several atoms at once, within about 4.5 Å of the boundary. An optimiser of ours then relaxed on r²SCAN's forces the forms that might be lowest, and the forms and saddles of the lowest routes, aiming at 0.03 eV/Å, on 5 k-points and with a Gaussian smearing of 0.25 eV. Those runs had no spin. It passed by those of the host's hops that the potential, corrected by the case's DFT results, put about 0.3 eV or more under their route's top. For some lesser hop it found only a path that stays under the route's top, and no saddle. Hops in which atoms pass from site to site in a ring round the cell, or that take an antisite about half its width from the rest of the defect, were left out. Each relaxed hop was traced from end to end, in steps that move no atom by more than about 1 Å, so a short one may have no points but its ends and its top. No frequencies were calculated. Each energy is a single point on 28 k-points, with a search for lower electronic states, extrapolated from a smearing of 0.15 eV. There the program solves a few k-points and interpolates to the rest, and the search's trials take a coarser mesh. The other methods are such single points on r²SCAN's deciding structures, on 28 k-points, scaled to their own volume of TiSi2: PBEsol (330 eV, lengths × 0.996) and RPBE (330 eV, lengths × 1.0114). Lengths, charges and moments are r²SCAN's. A route is a chain of hops that carries S on without end, at least partly along the named direction, and its migration barrier is its highest point over that defect's lowest form. A guest and its vacancy or extra atom travel together, within about half the cell's width, so routes on which they part are left out. Of the host's atoms only Si was sent from site to site, so forms and routes with antisites weren't sought, though any that turned up count. They could raise or lower the barrier. Each migration barrier counts from the lowest state in its own cell, so where the boundary binds the mover it can have a higher one than the crystal and still carry more.", "known_errors": "In random cases without a gap, a second search, twice as hard and on another potential, changed the easiest direction's value by 0.03 eV on average (2% of the mean value), and by over 0.1 eV in 4 of 32, and the other direction's by 0.02 eV on average (1% of the mean value), and by over 0.1 eV in 3 of 32. In tests, mostly of metals' grain boundaries, a new search in a cell of about twice the area changed the easiest direction's value by 0.15 eV on average (8% of the mean value), and by over 0.1 eV in 7 of 12, and the other direction's by 0.13 eV on average (6% of the mean value), and by over 0.1 eV in 3 of 11. One ordered boundary or interface at 0 K isn't a real one, which is more disordered and has many routes. ", "lab_check": "Too few measurements could be compared to pass or fail our migration barriers in conducting compounds. The mean error of r²SCAN was 1.56 eV for 3 loosely measured activation energies of guests in films of TiN (205% of their size, with all of ours too high). Such measurements disagree widely, and a film may have open gaps between its grains.", "clean_boundary": {"method": "r²SCAN", "crystal": "C54", "disorientation_deg": 68.98, "energy_J_m2": 1.369, "excess_volume_A": 0.21, "roomiest_hole_radius_A": 2.13, "roomiest_hole_radius_in_the_bulk_A": 1.74, "repeat_in_coincidence_cells": 1, "found_by": "A search of 7,218 trials on interatomic potentials, ranked by the learned PET-MAD, varied the grains' slide, the boundary's number of atoms and its repeat, at the crystal's composition. r²SCAN relaxed the lowest candidates, and this is the lowest of those that ended soundly, or the simplest that ties with it. Another form lies within 3% of its energy."}, "in_the_perfect_crystal": [{"defect": "S in place of Si, with one Si vacancy", "searched": {"PET-MAD": {"starts": 48, "forms": 20, "paths": 64}, "r²SCAN": {"forms": 6, "paths": 5, "further_tops_looked_at": 1}}, "forms": [{"form": "A", "S": {"neighbours_A": {"Ti": [2.46, 2.48, 2.57, 2.7, 2.75], "Si": [2.64, 2.71, 2.86, 2.94]}, "next_atom_beyond_those_A": 3.18, "Voronoi_volume_A3": 15.5, "from_the_nearest_Si_site_A": 0.05, "Bader_charge_e": -1.17}, "emptiest_Si_site_before_it_was_emptied": {"neighbours_A": {"Si": [2.52, 2.52, 2.67, 2.79, 2.79, 3.19, 3.19, 3.19, 3.19], "Ti": [2.55, 2.55, 2.74, 2.74, 2.78]}, "next_atom_beyond_those_A": 4.18, "Voronoi_volume_A3": 13.9}, "nearest_atom_to_that_site_now_A": 2.47, "S_to_that_A": 2.49, "over_the_lowest_form_eV": {"r²SCAN": 0.0}}, {"form": "B", "S": {"neighbours_A": {"Ti": [2.43, 2.5, 2.6, 2.65, 2.85], "Si": [2.55, 2.74, 2.83, 2.99]}, "next_atom_beyond_those_A": 3.14, "Voronoi_volume_A3": 15.2, "from_the_nearest_Si_site_A": 0.17, "Bader_charge_e": -1.19}, "emptiest_Si_site_before_it_was_emptied": {"neighbours_A": {"Si": [2.52, 2.52, 2.67, 2.79, 2.79, 3.19, 3.19, 3.19, 3.19], "Ti": [2.55, 2.55, 2.74, 2.74, 2.78]}, "next_atom_beyond_those_A": 4.18, "Voronoi_volume_A3": 13.9}, "nearest_atom_to_that_site_now_A": 2.5, "S_to_that_A": 2.62, "over_the_lowest_form_eV": {"r²SCAN": 0.19}}, {"form": "C", "S": {"neighbours_A": {"Ti": [2.51, 2.51, 2.6, 2.6, 2.85], "Si": [2.58, 2.58, 2.97, 2.97]}, "next_atom_beyond_those_A": 3.21, "Voronoi_volume_A3": 15.7, "from_the_nearest_Si_site_A": 0.16, "Bader_charge_e": -1.16}, "emptiest_Si_site_before_it_was_emptied": {"neighbours_A": {"Si": [2.52, 2.52, 2.67, 2.79, 2.79, 3.19, 3.19, 3.19, 3.19], "Ti": [2.55, 2.55, 2.74, 2.74, 2.78]}, "next_atom_beyond_those_A": 4.18, "Voronoi_volume_A3": 13.9}, "nearest_atom_to_that_site_now_A": 2.52, "S_to_that_A": 2.52, "over_the_lowest_form_eV": {"r²SCAN": 0.5}}, {"form": "D", "S": {"neighbours_A": {"Ti": [2.47, 2.48, 2.63, 2.67, 2.74], "Si": [2.62, 2.64, 2.76, 2.92, 2.93]}, "next_atom_beyond_those_A": 3.21, "Voronoi_volume_A3": 14.2, "from_the_nearest_Si_site_A": 0.04, "Bader_charge_e": -1.15}, "emptiest_Si_site_before_it_was_emptied": {"neighbours_A": {"Si": [2.52, 2.52, 2.67, 2.79, 2.79, 3.19, 3.19, 3.19, 3.19], "Ti": [2.55, 2.55, 2.74, 2.74, 2.78]}, "next_atom_beyond_those_A": 4.18, "Voronoi_volume_A3": 13.9}, "nearest_atom_to_that_site_now_A": 2.52, "S_to_that_A": 4.72, "over_the_lowest_form_eV": {"r²SCAN": 0.61}}], "main_hops": [{"hop": 1, "between_forms": ["B", "B"], "atoms_that_move_A": [["S", 2.46]], "S_at_the_top": {"neighbours_A": {"Si": [2.39, 2.58], "Ti": [2.44, 2.45, 2.47, 2.64]}, "next_atom_beyond_those_A": 3.27, "Voronoi_volume_A3": 16.6, "Bader_charge_e": -1.28}, "top_over_its_two_ends_eV": {"r²SCAN": [0.43, 0.43]}, "top_over_the_lowest_form_eV": {"r²SCAN": 0.62}}, {"hop": 2, "between_forms": ["one that isn't listed", "D"], "atoms_that_move_A": [["Si", 2.58]], "Si_at_the_top": {"neighbours_A": {"Si": [2.29, 2.44], "Ti": [2.51, 2.51, 2.6, 2.7]}, "next_atom_beyond_those_A": 3.21, "Voronoi_volume_A3": 16.7, "Bader_charge_e": -0.71}, "top_over_the_lowest_form_eV": {"r²SCAN": 0.89}}, {"hop": 3, "between_forms": ["C", "D"], "atoms_that_move_A": [["Si", 2.57]], "Si_at_the_top": {"neighbours_A": {"Si": [2.3, 2.37], "Ti": [2.5, 2.52, 2.54, 2.76]}, "next_atom_beyond_those_A": 3.09, "Voronoi_volume_A3": 16.8, "Bader_charge_e": -0.74}, "top_over_its_two_ends_eV": {"r²SCAN": [0.39, 0.29]}, "top_over_the_lowest_form_eV": {"r²SCAN": 0.89}}], "lowest_route_in_any_direction": {"hops_in_a_repeat": 18, "repeat_A": 4.78, "highest_hop": 3, "migration_barrier_eV": {"r²SCAN": 0.89, "PBEsol": 0.99, "RPBE": 0.89}}}], "at_the_boundary": [{"defect": "S in place of Si, with one Si vacancy", "searched": {"PET-MAD": {"starts": 292, "forms": 332, "paths": 1161}, "r²SCAN": {"forms": 63, "paths": 35, "further_tops_looked_at": 34}}, "forms": [{"form": "A", "S": {"height_A": 0.7, "neighbours_A": {"Ti": [2.34, 2.45, 2.46, 2.57, 2.63], "Si": [2.52, 2.73, 2.97]}, "next_atom_beyond_those_A": 3.11, "Voronoi_volume_A3": 14.6, "from_the_nearest_Si_site_A": 0.12, "Bader_charge_e": -1.36}, "emptiest_Si_site_before_it_was_emptied": {"height_A": 0.62, "neighbours_A": {"Si": [2.27, 2.4, 2.59, 2.65, 2.69], "Ti": [2.52, 2.62, 2.8, 2.91]}, "next_atom_beyond_those_A": 2.96, "Voronoi_volume_A3": 13.6}, "nearest_atom_to_that_site_now_A": 1.8, "S_to_that_A": 4.2, "host_atoms_well_off_their_sites": 2, "over_the_lowest_form_eV": {"r²SCAN": 0.0}}, {"form": "B", "S": {"height_A": 0.68, "neighbours_A": {"Ti": [2.34, 2.48, 2.49, 2.59, 2.66], "Si": [2.51, 2.77, 2.99, 3.13]}, "next_atom_beyond_those_A": 3.63, "Voronoi_volume_A3": 15.3, "from_the_nearest_Si_site_A": 0.16, "Bader_charge_e": -1.35}, "emptiest_Si_site_before_it_was_emptied": {"height_A": 0.62, "neighbours_A": {"Si": [2.27, 2.4, 2.59, 2.65, 2.69], "Ti": [2.52, 2.62, 2.8, 2.91]}, "next_atom_beyond_those_A": 2.96, "Voronoi_volume_A3": 13.6}, "nearest_atom_to_that_site_now_A": 1.4, "S_to_that_A": 4.22, "host_atoms_well_off_their_sites": 3, "over_the_lowest_form_eV": {"r²SCAN": 0.02}}, {"form": "C", "S": {"height_A": 0.47, "neighbours_A": {"Ti": [2.4, 2.45, 2.55, 2.68], "Si": [2.42, 2.56, 2.86, 3.05]}, "next_atom_beyond_those_A": 3.35, "Voronoi_volume_A3": 15.7, "from_the_nearest_Si_site_A": 0.43, "Bader_charge_e": -1.26}, "emptiest_Si_site_before_it_was_emptied": {"height_A": 0.62, "neighbours_A": {"Si": [2.27, 2.4, 2.59, 2.65, 2.69], "Ti": [2.52, 2.62, 2.8, 2.91]}, "next_atom_beyond_those_A": 2.96, "Voronoi_volume_A3": 13.6}, "nearest_atom_to_that_site_now_A": 1.71, "S_to_that_A": 5.08, "host_atoms_well_off_their_sites": 2, "over_the_lowest_form_eV": {"r²SCAN": 0.62}}, {"form": "D", "S": {"height_A": 1.62, "neighbours_A": {"Si": [2.21, 2.52], "Ti": [2.41, 2.5, 2.69]}, "next_atom_beyond_those_A": 2.89, "Voronoi_volume_A3": 15.7, "from_the_nearest_Si_site_A": 0.04, "Bader_charge_e": -1.33}, "emptiest_Si_site_before_it_was_emptied": {"height_A": 0.5, "neighbours_A": {"Ti": [2.44, 2.47, 2.63, 2.68], "Si": [2.5, 2.55, 2.65, 2.7]}, "next_atom_beyond_those_A": 3.1, "Voronoi_volume_A3": 14.4}, "nearest_atom_to_that_site_now_A": 1.58, "S_to_that_A": 2.69, "host_atoms_well_off_their_sites": 2, "over_the_lowest_form_eV": {"r²SCAN": 0.83}}, {"form": "E", "S": {"height_A": 1.19, "neighbours_A": {"Si": [2.21, 2.69, 2.88], "Ti": [2.44, 2.47, 2.58, 2.58, 2.79]}, "next_atom_beyond_those_A": 3.43, "Voronoi_volume_A3": 15.4, "from_the_nearest_Si_site_A": 1.62, "Bader_charge_e": -1.46}, "emptiest_Si_site_before_it_was_emptied": {"height_A": 1.64, "neighbours_A": {"Si": [2.27, 2.42, 2.54, 2.7, 2.78, 2.91], "Ti": [2.45, 2.59, 2.73]}, "next_atom_beyond_those_A": 2.96, "Voronoi_volume_A3": 13.6}, "nearest_atom_to_that_site_now_A": 1.89, "S_to_that_A": 1.89, "host_atoms_well_off_their_sites": 4, "over_the_lowest_form_eV": {"r²SCAN": 0.95}}, {"form": "F", "S": {"height_A": 0.03, "neighbours_A": {"Si": [2.37, 2.44, 2.58], "Ti": [2.5, 2.66, 2.73]}, "next_atom_beyond_those_A": 3.11, "Voronoi_volume_A3": 16.5, "from_the_nearest_Si_site_A": 1.23, "Bader_charge_e": -1.15}, "emptiest_Si_site_before_it_was_emptied": {"height_A": 0.62, "neighbours_A": {"Si": [2.27, 2.4, 2.59, 2.65, 2.69], "Ti": [2.52, 2.62, 2.8, 2.91]}, "next_atom_beyond_those_A": 2.96, "Voronoi_volume_A3": 13.6}, "nearest_atom_to_that_site_now_A": 1.81, "S_to_that_A": 2.13, "host_atoms_well_off_their_sites": 3, "over_the_lowest_form_eV": {"r²SCAN": 1.01}}], "main_hops": [{"hop": 1, "between_forms": ["one that isn't listed", "one that isn't listed"], "atoms_that_move_A": [["Si", 2.47], ["S", 2.1], ["Si", 1.28], ["Si", 1.03]], "S_at_the_top": {"height_A": 0.55, "neighbours_A": {"Si": [2.29, 2.73, 2.84, 2.86], "Ti": [2.44, 2.68, 2.74, 2.82]}, "next_atom_beyond_those_A": 3.68, "Voronoi_volume_A3": 17.0, "Bader_charge_e": -1.27}, "top_over_the_lowest_form_eV": {"r²SCAN": 1.25}}, {"hop": 2, "between_forms": ["one that isn't listed", "one that isn't listed"], "atoms_that_move_A": [["Si", 1.49]], "Si_at_the_top": {"height_A": 1.54, "neighbours_A": {"Si": [2.3, 2.48], "Ti": [2.42, 2.47, 2.6]}, "next_atom_beyond_those_A": 2.91, "Voronoi_volume_A3": 15.5, "Bader_charge_e": -0.66}, "top_over_the_lowest_form_eV": {"r²SCAN": 1.27}}, {"hop": 3, "between_forms": ["F", "C"], "atoms_that_move_A": [["S", 1.62], ["Si", 1.5]], "S_at_the_top": {"height_A": 0.23, "neighbours_A": {"Si": [2.25, 2.36], "Ti": [2.39, 2.45, 2.62]}, "next_atom_beyond_those_A": 2.88, "Voronoi_volume_A3": 16.0, "Bader_charge_e": -1.42}, "top_over_its_two_ends_eV": {"r²SCAN": [0.32, 0.71]}, "top_over_the_lowest_form_eV": {"r²SCAN": 1.34}}, {"hop": 4, "between_forms": ["one that isn't listed", "one that isn't listed"], "atoms_that_move_A": [["Si", 2.65], ["Si", 2.24], ["Si", 1.05]], "Si_at_the_top": {"height_A": 1.55, "neighbours_A": {"Si": [2.29, 2.55, 2.63, 2.67], "Ti": [2.44, 2.45, 2.61]}, "next_atom_beyond_those_A": 3.16, "Voronoi_volume_A3": 14.5, "Bader_charge_e": -0.66}, "top_over_the_lowest_form_eV": {"r²SCAN": 1.44}}, {"hop": 5, "between_forms": ["E", "D"], "atoms_that_move_A": [["S", 1.89], ["Si", 1.0], ["Si", 0.94]], "S_at_the_top": {"height_A": 1.26, "neighbours_A": {"Si": [2.23, 2.57], "Ti": [2.44, 2.54, 2.55]}, "next_atom_beyond_those_A": 2.87, "Voronoi_volume_A3": 15.9, "Bader_charge_e": -1.34}, "top_over_its_two_ends_eV": {"r²SCAN": [0.55, 0.68]}, "top_over_the_lowest_form_eV": {"r²SCAN": 1.51}}], "lowest_route_along_[1-10]": {"highest_hop": 3, "migration_barrier_eV": {"r²SCAN": 1.34, "PBEsol": 1.45, "RPBE": 1.27}}, "lowest_route_along_the_normal_to_[1-10]": {"highest_hop": 5, "migration_barrier_eV": {"r²SCAN": 1.51, "PBEsol": 1.68, "RPBE": 1.48}}}], "result": {"in the perfect crystal": {"migration_barrier_eV": {"r²SCAN": 0.89, "PBEsol": 0.99, "RPBE": 0.89}}, "along [1-10]": {"migration_barrier_eV": {"r²SCAN": 1.34, "PBEsol": 1.45, "RPBE": 1.27}}, "along the normal to [1-10]": {"migration_barrier_eV": {"r²SCAN": 1.51, "PBEsol": 1.68, "RPBE": 1.48}}, "segregation_energy_eV_negative_if_bound": {"r²SCAN": -1.84, "PBEsol": -1.83, "RPBE": -1.67}, "easiest_top_over_the_lowest_state_in_the_perfect_crystal_eV": {"r²SCAN": -0.51, "PBEsol": -0.38, "RPBE": -0.4}, "easiest_direction_less_the_perfect_crystal_eV": {"r²SCAN": 0.44, "PBEsol": 0.46, "RPBE": 0.39}, "agreement": "The methods agree on the sign. In r²SCAN, PBEsol and RPBE the migration barrier is higher along the boundary. They span 0.07 eV, or 15% of the largest.", "with_the_segregation_energy_counted": {"about": "That difference plus the segregation energy is the change in the activation energy of the flux that this defect carries, while it's dilute and in equilibrium with the perfect crystal. A strongly bound one soon fills its sites, and then gains less. Another defect may carry more.", "easiest_direction_less_the_perfect_crystal_eV": {"r²SCAN": -1.4, "PBEsol": -1.37, "RPBE": -1.28}, "agreement": "The methods agree on the sign. In r²SCAN, PBEsol and RPBE that flux has a lower activation energy along the boundary. They span 0.12 eV, or 9% of the largest."}, "second_code": "On the same structures and the relaxations' k-points, r²SCAN gives the easiest route a migration barrier of 1.33 eV in our DFT code and 1.33 eV in VASP, 0% apart.", "log10_rates": {"about": "The common logarithm of (kT/h) exp(−E/kT), per second, with that migration barrier as E. The prefactor is assumed, and entropies and correlation are left out, so it may be off by a few powers of ten. It's for a defect that is already there.", "at_100_C": {"easiest direction": {"r²SCAN": -5.2, "PBEsol": -6.7, "RPBE": -4.3, "spread": 2.4}, "perfect crystal": {"r²SCAN": 0.9, "PBEsol": -0.5, "RPBE": 0.9, "spread": 1.4}}, "at_400_C": {"easiest direction": {"r²SCAN": 3.1, "PBEsol": 2.3, "RPBE": 3.6, "spread": 1.3}, "perfect crystal": {"r²SCAN": 6.5, "PBEsol": 5.7, "RPBE": 6.5, "spread": 0.8}}}}, "structures": {"of": "S in place of Si, with one Si vacancy, at the boundary, relaxed in r²SCAN", "cell_A": [[9.5151, 0.0, 0.0], [3.6002, 7.5218, 0.0], [0.0, 0.0, 28.5201]], "boundary_at_z_A": 14.26, "symbols": "Ti Ti Ti Ti Ti Ti Ti Ti Si Si Si Si Si Si Si Si Si Si Si Si Ti Ti Ti Ti Ti Ti Ti Ti Ti Ti Ti Ti Ti Ti Ti Ti Ti Ti Ti Ti Ti Ti Ti Ti Ti Ti Ti Ti Ti Ti Ti Ti Ti Ti Ti Ti Ti Ti Ti Ti Si Si Si Si Si Si Si Si Si Si Si Si Si Si Si Si Si Si Si Si Si Si Si Si Si Si Si Si Si Si Si Si Si Si Si Si Si Si Si Si Si Si Si Si Si Si Si Si Si Si Si Si Si Si Si Si Si Si Si Si Si Si Si Si Si Si Si Si Si Si Si Si Si Si Si Si Si Si Si Si Si Si S", "lowest_form_A": [[-0.02, 3.61, 1.32], [1.09, 0.76, 1.96], [3.6, 1.86, 27.32], [2.4, 4.92, 28.02], [4.74, 3.61, 1.32], [5.85, 0.76, 1.96], [8.36, 1.86, 27.32], [7.16, 4.92, 28.02], [0.09, 6.03, 0.62], [2.33, 2.71, 0.8], [2.41, 7.12, 0.99], [1.09, 3.11, 26.73], [-0.12, 5.99, 26.88], [1.19, 0.91, 28.02], [4.85, 6.03, 0.62], [7.09, 2.71, 0.8], [7.17, 7.12, 0.99], [5.85, 3.11, 26.73], [4.64, 5.99, 26.88], [5.94, 0.91, 28.02], [2.38, 7.06, 3.67], [3.53, 4.17, 4.31], [1.17, 2.97, 6.06], [2.34, 0.07, 6.65], [3.57, 6.4, 8.39], [-0.01, 3.48, 9.01], [2.35, 2.31, 10.71], [2.38, 6.86, 11.37], [0.08, 5.67, 13.09], [1.29, 2.7, 13.82], [3.54, 3.92, 15.63], [2.46, 6.67, 16.13], [1.22, 0.44, 17.97], [0.04, 3.35, 18.57], [2.42, 4.56, 20.31], [1.25, 7.46, 20.88], [0.02, 1.14, 22.65], [3.6, 4.06, 23.25], [1.24, 5.25, 24.97], [1.2, 0.69, 25.58], [7.14, 7.06, 3.68], [8.28, 4.17, 4.32], [5.93, 2.96, 6.08], [7.1, 0.08, 6.66], [8.33, 6.38, 8.41], [4.75, 3.48, 9.0], [7.15, 2.28, 10.83], [7.15, 6.87, 11.32], [4.72, 5.71, 13.05], [5.8, 2.76, 13.75], [8.42, 3.85, 15.53], [7.27, 6.77, 16.2], [5.99, 0.42, 17.86], [4.84, 3.34, 18.53], [7.18, 4.54, 20.29], [6.01, 7.46, 20.88], [4.78, 1.14, 22.63], [8.35, 4.06, 23.25], [6.0, 5.24, 24.97], [5.96, 0.69, 25.58], [2.35, 4.87, 2.13], [3.52, 1.9, 2.77], [0.03, 5.93, 3.02], [1.17, 3.08, 3.52], [1.12, 0.73, 4.5], [1.17, 5.34, 5.13], [3.58, 1.82, 5.28], [3.59, 6.45, 5.85], [3.53, 4.13, 6.85], [-0.06, 1.23, 7.44], [1.21, 5.24, 7.62], [2.4, 2.34, 8.18], [2.32, 0.03, 9.18], [2.35, 4.65, 9.78], [-0.04, 1.12, 9.99], [0.03, 5.74, 10.56], [0.03, 3.43, 11.56], [1.23, 0.48, 11.99], [2.48, 4.49, 12.28], [3.69, 1.56, 12.61], [3.24, 7.74, 13.81], [3.56, 1.52, 14.88], [1.3, 0.41, 15.45], [1.19, 2.59, 16.46], [0.04, 5.56, 17.06], [3.58, 1.58, 17.28], [2.41, 4.44, 17.81], [2.46, 6.81, 18.72], [2.43, 2.19, 19.39], [0.02, 5.7, 19.54], [-0.02, 1.09, 20.1], [0.06, 3.4, 21.12], [3.65, 6.31, 21.68], [2.38, 2.29, 21.88], [1.2, 5.2, 22.44], [1.27, 7.52, 23.43], [1.24, 2.9, 24.06], [3.57, 6.43, 24.2], [3.55, 1.79, 24.77], [3.62, 4.06, 25.82], [2.4, 7.06, 26.37], [7.1, 4.87, 2.14], [8.28, 1.9, 2.77], [4.79, 5.93, 3.02], [5.92, 3.08, 3.52], [5.88, 0.72, 4.5], [5.92, 5.33, 5.14], [8.33, 1.82, 5.28], [8.35, 6.44, 5.86], [8.28, 4.12, 6.87], [4.7, 1.22, 7.46], [5.98, 5.23, 7.64], [7.15, 2.33, 8.24], [7.09, 0.01, 9.22], [7.1, 4.62, 9.83], [4.81, 1.12, 9.99], [4.79, 5.75, 10.51], [4.72, 3.49, 11.56], [6.0, 0.52, 12.29], [7.2, 4.52, 12.42], [8.28, 2.36, 13.3], [7.25, 6.64, 13.75], [6.01, 4.85, 15.09], [6.0, 0.44, 15.04], [6.08, 2.62, 16.33], [4.78, 5.64, 17.01], [8.31, 1.6, 17.08], [7.17, 4.43, 17.73], [7.23, 6.77, 18.74], [7.24, 2.16, 19.3], [4.78, 5.69, 19.52], [4.79, 1.07, 20.07], [4.82, 3.39, 21.09], [8.4, 6.3, 21.68], [7.13, 2.3, 21.85], [5.95, 5.2, 22.42], [6.03, 7.5, 23.43], [6.0, 2.89, 24.05], [8.33, 6.43, 24.2], [8.31, 1.8, 24.78], [8.37, 4.06, 25.82], [7.15, 7.05, 26.36], [1.25, 4.87, 14.96]], "top_of_the_easiest_route_A": [[-0.02, 3.61, 1.32], [1.09, 0.76, 1.96], [3.6, 1.86, 27.32], [2.4, 4.92, 28.02], [4.74, 3.61, 1.32], [5.85, 0.76, 1.96], [8.36, 1.86, 27.32], [7.16, 4.92, 28.02], [0.09, 6.03, 0.62], [2.33, 2.71, 0.8], [2.41, 7.12, 0.99], [1.09, 3.11, 26.73], [-0.12, 5.99, 26.88], [1.19, 0.91, 28.02], [4.85, 6.03, 0.62], [7.09, 2.71, 0.8], [7.17, 7.12, 0.99], [5.85, 3.11, 26.73], [4.64, 5.99, 26.88], [5.94, 0.91, 28.02], [2.35, 7.08, 3.67], [3.49, 4.19, 4.32], [1.11, 3.0, 6.08], [2.27, 0.12, 6.68], [3.48, 6.44, 8.41], [-0.11, 3.55, 9.03], [2.28, 2.36, 10.83], [2.24, 7.03, 11.41], [-0.23, 5.78, 13.16], [1.09, 2.81, 13.72], [3.76, 3.74, 15.64], [2.65, 6.62, 16.3], [1.3, 0.41, 17.91], [0.19, 3.28, 18.56], [2.51, 4.5, 20.32], [1.34, 7.42, 20.9], [0.08, 1.11, 22.65], [3.66, 4.03, 23.24], [1.27, 5.23, 24.98], [1.23, 0.68, 25.58], [7.1, 7.08, 3.67], [8.25, 4.2, 4.33], [5.86, 3.0, 6.07], [7.03, 0.11, 6.67], [8.24, 6.44, 8.42], [4.65, 3.54, 8.98], [7.04, 2.33, 10.78], [6.98, 6.95, 11.5], [4.57, 5.65, 13.06], [5.94, 2.82, 13.72], [8.52, 3.66, 15.57], [7.5, 6.68, 16.17], [6.1, 0.38, 17.96], [4.93, 3.28, 18.51], [7.27, 4.51, 20.3], [6.1, 7.41, 20.87], [4.84, 1.12, 22.65], [8.42, 4.03, 23.25], [6.02, 5.23, 24.98], [5.99, 0.68, 25.58], [2.33, 4.87, 2.14], [3.51, 1.92, 2.78], [0.0, 5.94, 3.02], [1.14, 3.1, 3.53], [1.08, 0.75, 4.51], [1.12, 5.36, 5.14], [3.52, 1.84, 5.29], [3.53, 6.48, 5.86], [3.44, 4.17, 6.86], [-0.14, 1.27, 7.46], [1.13, 5.28, 7.64], [2.3, 2.38, 8.25], [2.24, 0.07, 9.26], [2.25, 4.69, 9.79], [-0.09, 1.19, 9.97], [-0.1, 5.82, 10.59], [-0.17, 3.49, 11.6], [0.91, 0.64, 12.14], [2.07, 4.72, 12.26], [3.46, 3.0, 13.19], [2.14, 6.97, 13.88], [4.43, 0.9, 14.23], [1.36, 4.86, 15.04], [1.51, 2.63, 16.39], [0.2, 5.52, 17.03], [3.65, 1.5, 17.12], [2.55, 4.42, 17.79], [2.58, 6.75, 18.8], [2.58, 2.12, 19.33], [0.12, 5.64, 19.54], [0.11, 1.05, 20.1], [0.15, 3.36, 21.11], [3.74, 6.28, 21.68], [2.44, 2.26, 21.86], [1.27, 5.17, 22.44], [1.32, 7.49, 23.44], [1.3, 2.88, 24.06], [3.61, 6.4, 24.2], [3.59, 1.78, 24.77], [3.64, 4.05, 25.82], [2.42, 7.05, 26.36], [7.09, 4.87, 2.14], [8.27, 1.92, 2.78], [4.76, 5.94, 3.02], [5.9, 3.09, 3.53], [5.84, 0.75, 4.51], [5.88, 5.36, 5.14], [8.27, 1.85, 5.29], [8.28, 6.48, 5.87], [8.21, 4.17, 6.87], [4.62, 1.27, 7.46], [5.89, 5.28, 7.63], [7.07, 2.38, 8.22], [6.96, 0.08, 9.22], [6.99, 4.69, 9.8], [4.61, 1.17, 10.02], [4.66, 5.81, 10.57], [4.82, 3.5, 11.42], [5.75, 0.6, 12.12], [7.1, 4.54, 12.27], [8.25, 1.86, 13.09], [9.71, 1.0, 15.2], [6.22, 4.83, 15.06], [6.29, 0.24, 15.45], [6.17, 2.56, 16.34], [4.99, 5.59, 16.97], [8.38, 1.56, 17.18], [7.33, 4.39, 17.73], [7.33, 6.74, 18.73], [7.32, 2.13, 19.37], [4.89, 5.64, 19.5], [4.85, 1.04, 20.1], [4.91, 3.35, 21.09], [8.48, 6.28, 21.68], [7.2, 2.27, 21.88], [6.03, 5.16, 22.43], [6.08, 7.48, 23.43], [6.06, 2.88, 24.06], [8.37, 6.4, 24.2], [8.35, 1.78, 24.78], [8.39, 4.05, 25.82], [7.17, 7.05, 26.36], [2.73, -0.57, 14.03]]}, "run_times": ["search for forms and paths on the learned potential PET-MAD (143 atoms): 3,554 s on 16 vCPUs (Intel Xeon).", "r²SCAN relaxations of forms, paths and saddles in our DFT code, 108 runs (95 to 143 atoms): 122 to 3,589 s each on 8 vCPUs (AMD EPYC, AMD EPYC 9755, Intel Xeon, Intel Xeon 6975P-C).", "search for forms and paths on the learned potential PET-MAD, 19 runs (95 to 143 atoms): 2 to 2,233 s each on 8 vCPUs (AMD EPYC, Intel Xeon).", "r²SCAN single point, with a search for lower electronic states, in our DFT code, 11 runs (143 atoms): 29 to 42 s each on one H100.", "PBEsol stresses of the perfect crystal, for its lattice, in our DFT code (6 atoms): 76 s on 16 vCPUs (AMD EPYC).", "PBEsol single point, with a search for lower electronic states, in our DFT code, 5 runs (143 to 144 atoms): 20 to 28 s each on one H100.", "RPBE stresses of the perfect crystal, for its lattice, in our DFT code (6 atoms): 59 s on 16 vCPUs (AMD EPYC).", "RPBE single point, with a search for lower electronic states, in our DFT code, 5 runs (143 to 144 atoms): 17 to 39 s each on one H100.", "r²SCAN single point, with a search for lower electronic states, in our DFT code (144 atoms): 26 s on one H200.", "r²SCAN single point, with a search for lower electronic states, in our DFT code, 8 runs (95 to 96 atoms): 278 to 854 s each on 8 vCPUs (AMD EPYC, AMD EPYC 9755, Intel Xeon).", "PBEsol single point, with a search for lower electronic states, in our DFT code, 4 runs (95 to 96 atoms): 115 to 450 s each on 8 vCPUs (AMD EPYC, Intel Xeon).", "RPBE single point, with a search for lower electronic states, in our DFT code, 4 runs (95 to 96 atoms): 99 to 253 s each on 8 vCPUs (AMD EPYC, Intel Xeon)."]}